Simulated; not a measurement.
{"reaction": "Pt(CH3)2(CO)2 + SiCl(CH3)3 → Pt(CH3)Cl(CO)2 + Si(CH3)4", "what": "Exchange of ligands in the gas: CH3 on Pt changes places with Cl on the Si of SiCl(CH3)3.", "about": "One reaction of two uncharged molecules in the gas. The first is a precursor for atomic layer or chemical vapour deposition, a fragment of one or the product of its earlier exchanges, and the other a co-reactant, etchant, by-product or radical that it may meet. Such reactions run where doses overlap, and are only analogues of those on a surface. The reaction was listed by rule, so the same pair may react faster in another way, and its molecules may never have been made. Each is taken as a monomer, though some, such as BH3 and many of Al's, dimerise. Formulas show which atoms are joined, and no multiple bonds.", "method": {"program": "PySCF 2.15.1, in Gaussian basis sets with density fitting. Elements beyond Kr have scalar-relativistic core potentials, and lighter ones no relativity.", "search": "The learned potential OrbMol-v2 searched each molecule's shapes, conformers and spins. It sought the path from random guesses with the bonds half made, and by drawing the free molecules together, and followed each saddle down on both sides. Isomers of one complex are taken to interconvert freely.", "structures": "The lowest few forms of each molecule and the lowest path's saddles were relaxed in ωB97X-D3(BJ), in def2-TZVP with def2-SVP on C and H. So were that path's intermediates, and the reactants' complex and the deepest one where the potential binds them by over 34 kJ/mol, in one whole spin. That functional also gave the harmonic vibrations (by finite differences), the dipoles, the Mayer bond orders and the Hirshfeld charges, whose free atoms are spherical, spin-restricted Hartree–Fock ones.", "energies": "Single points on those structures in def2-TZVPD, with no counterpoise correction. ωB97M-V is the main method, and each molecule has the spin that is lowest in it. Open shells are unrestricted, and so is a singlet saddle, pair's complex or molecule with a partly filled d shell, where ωB97X-D3(BJ) finds that lower. Those states were tested for stability only in that functional, from which the others start. The d⁰ molecules of Cr, Ru and Os were tested too, unless a doubt says otherwise, but are taken as open shells only where all four functionals prefer that by 8 kJ/mol or more, since exact exchange favours it. Other singlet molecules are restricted and untested. r²SCAN has no exact exchange, and usually puts barriers too low. Spin–orbit coupling is left out, but for the levels of free O, OH and halogen atoms, which are from separate first-order PBE0 runs in our DFT code.", "CCSD(T)": "On restricted Hartree–Fock orbitals with a frozen core, in def2-TZVPP, plus MP2's change on going to def2-QZVPP. It isn't extrapolated to a complete basis. Transition metals' outer s and p shells, and the d shells of Ga to Br and In to I, are correlated in these valence bases with no counterpoise correction, which overbinds their saddles and complexes (by up to 26 kJ/mol, or 39%, in a few tests in MP2).", "thermal_terms": "Ideal gases at 1 bar, of rigid rotors with unscaled harmonic vibrations, each in one conformer. The entropy of modes under about 100 cm⁻¹ is damped by Grimme's formula. All the methods share these terms.", "rates": "Transition-state theory from the free reactants over each saddle, with Eckart's tunnelling. That is in series with their meeting, as hard spheres 5 Å across, and with the products' parting, by detailed balance with such a meeting (or for a single product, with its falling apart at kT/h). They're forward rates, in the limit of high pressure, with any complex in a steady state. An error of 10 kJ/mol changes one eightfold at 300 °C. The shared entropies' error can be tenfold too, and isn't in the spread."}, "known_errors": ["Against measurements on small molecules, ωB97M-V missed three of our five marks. Its reaction enthalpies are off by 7 kJ/mol on average (8%) in 27 cases with no transition metal, which passed, and by 20 (24%) in 14 with one, which missed. Its 16 rates of abstraction are off threefold on average, which passed. Its 12 other rates are off twentyfold, and their changes between like cases by 106%, which missed. The worst are its only two of transition metals: Ti(NMe2)4 with NH3 is ten million times too slow, for no known reason, and Fe(CO)4 with H2, which changes spin, 20,000 times too fast. Its 20 activation energies are off by 7 kJ/mol (42%), which missed. In that order CCSD(T), which lacks that Ti case, is off by 6%, 16%, elevenfold, eightfold and 21%. Four more cases have no calculated rate. Nearly all the rates are of silanes and germanes, and none is of Mo, W, Ru, Rh or Ir, nor of an exchange between centres, a silylation, an addition to an oxo or a transfer of O.", "In 47 random cases with a rate, most of them small, a separate search from other random starts gave one over ten times higher in 1 (2%), by 300,000 times, and over ten times lower in 2.", "DFT refines only the potential's lowest saddle for a stage, unless that fails. "], "molecules": {"Pt(CH3)2(CO)2": {"spin": "singlet", "reacting_bonds": ["Pt–C 2.09 Å, order 0.88"], "charges_e": ["Pt +0.27"], "dipole_D": 1.46, "symmetry_number": 2}, "SiCl(CH3)3": {"spin": "singlet", "reacting_bonds": ["Si–Cl 2.08 Å, order 1.09"], "charges_e": ["Si +0.39"], "dipole_D": 2.32, "symmetry_number": 3}, "Pt(CH3)Cl(CO)2": {"spin": "singlet", "reacting_bonds": ["Pt–Cl 2.30 Å, order 0.77"], "charges_e": ["Pt +0.30"], "dipole_D": 3.94, "symmetry_number": 1}, "Si(CH3)4": {"spin": "singlet", "reacting_bonds": ["Si–C 1.88 Å, order 1.12"], "charges_e": ["Si +0.39"], "dipole_D": 0.0, "symmetry_number": 12}}, "reaction_enthalpy_at_298_K_kJ_mol": {"ωB97M-V": 13.3, "PW6B95-D3(BJ)": 11.4, "PBE0-D3(BJ)": 12.3, "r²SCAN-D4": 11.8, "CCSD(T)": 15.1, "range": "3.7 kJ/mol, 29% of their mean size", "signs": "agree"}, "of_which_zero_point_kJ_mol": -0.4, "reaction_entropy_at_298_K_J_mol_K": -14.4, "ωB97M-V_reaction_free_energy_at_1_bar_kJ_mol": {"100 °C": 18.6, "200 °C": 19.9, "300 °C": 21.1, "400 °C": 22.4}, "paths": [{"whole_spin": "singlet", "tries": 128, "path": "The lowest found. A lower one may exist.", "stages": [{"saddle_between": "the reactants' complex and the products' complex, by descents in DFT", "imaginary_mode_cm-1": "225i", "enthalpy_over_the_free_reactants_at_298_K_kJ_mol": {"ωB97M-V": 199.3, "PW6B95-D3(BJ)": 197.4, "PBE0-D3(BJ)": 196.4, "r²SCAN-D4": 200.9, "range": "4.5 kJ/mol, 2% of their mean size", "signs": "agree"}, "of_which_zero_point_kJ_mol": 2.8, "entropy_at_298_K_J_mol_K": -182.4, "parting": ["Pt–C 2.13 Å, order 0.69", "Si–Cl 2.77 Å, order 0.37"], "forming": ["Pt–Cl 3.40 Å, order 0.11", "Si–C 2.20 Å, order 0.54"], "other_bonds_between_the_two": ["H–Si 1.95 Å, order 0.15"], "charge_on_the_first_reactants_atoms_e": 0.25, "structure_Å": "Pt 0.00 0.00 0.00; C -0.17 -1.89 -0.84; H -1.07 -2.46 -0.55; H -0.18 -1.79 -1.94; H 0.71 -2.48 -0.56; C 1.68 0.21 -1.29; H 2.36 0.90 -0.78; H 0.93 0.64 -2.00; H 2.13 -0.74 -1.57; C 0.30 1.84 0.74; O 0.48 2.81 1.29; C -1.51 -0.43 1.07; O -2.41 -0.74 1.69; C 3.22 3.06 -2.34; H 4.26 3.10 -2.69; H 3.21 3.13 -1.25; H 2.66 3.92 -2.72; Si 2.42 1.48 -2.93; C 1.43 1.44 -4.50; H 2.09 1.19 -5.34; H 0.65 0.66 -4.44; H 0.92 2.40 -4.67; C 3.85 0.28 -3.22; H 4.48 0.70 -4.02; H 3.50 -0.71 -3.56; H 4.48 0.14 -2.33; Cl 0.16 2.76 -1.98"}]}], "rates": {"°C": [100, 200, 300, 400], "log10_rate_constant_cm3_per_molecule_and_s": {"ωB97M-V": [-43.9, -38.0, -34.1, -31.3], "PW6B95-D3(BJ)": [-43.7, -37.8, -33.9, -31.1], "PBE0-D3(BJ)": [-43.5, -37.7, -33.8, -31.1], "r²SCAN-D4": [-44.2, -38.2, -34.2, -31.4], "range": [0.7, 0.5, 0.4, 0.3]}, "ωB97M-V_log10_chance_per_collision": [-34.3, -28.4, -24.6, -21.8], "ωB97M-V_limited_at_300_°C_by": "a saddle", "ωB97M-V_tunnelling_factor_at_the_highest_saddle": [1.0, 1.0, 1.0, 1.0]}, "run_times": ["search over shapes, conformers and spins, with the learned potential OrbMol-v2, 4 runs (10 to 17 atoms): 28 to 45 s each on 4 vCPUs (AMD EPYC, Intel Xeon).", "ωB97X-D3(BJ) relaxations and vibrations, and single points in four functionals, in PySCF, 4 runs (10 to 17 atoms): 279 to 477 s each on 8 vCPUs (AMD EPYC, Intel Xeon).", "search for a reaction's path, with the learned potential OrbMol-v2, 2 runs (27 atoms): 1,206 to 1,341 s each on 16 vCPUs (AMD EPYC).", "ωB97X-D3(BJ) saddle search and vibrations, and single points in four functionals, in PySCF (27 atoms): 11,411 s on 16 vCPUs (Intel Xeon).", "CCSD(T) in a triple-zeta basis, and MP2 in that and a quadruple-zeta one, in PySCF, 4 runs (10 to 17 atoms): 504 to 2,012 s each on 16 vCPUs (AMD EPYC, Intel Xeon)."]}